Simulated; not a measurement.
{"material": "P6₃/mmc Nb₂AlC(0001) on I-42m Ag₂ZnSnS₄(001)", "family": "metals on semiconductors and insulators", "design": {"substrate": "Ag2ZnSnS4", "film": "Nb2AlC", "fit": 1}, "method": "One abrupt interface between two stoichiometric slabs in vacuum, at 0 K, with the film strained to the substrate. Indices are on the axes of each space group's standard setting. Each crystal was relaxed beforehand in r²SCAN+rVV10 in VASP. The learned potential PET-MAD ranked its faces and endings, and with D3 chose the arrangement, and but for magnetic metals and some other magnets set the film's thinning and inner displacements and each slab's far face, which DFT holds as they are. r²SCAN+rVV10 in our DFT code (PAW, 480 eV, dipole correction) relaxed up to 6 Å on each side of the interface, and the same atoms of each slab alone, for up to three pairs of endings. The values are those of the pair with the highest work of separation less the cost of its two cuts, which is the potential's less what the bare slabs gain in DFT. Band edges are those of the unstrained bulk crystals in HSE06, plus any spin–orbit shift from r²SCAN in VASP, lined up by the atoms' potentials in each slab's middle, and followed to the interface along any field there.", "check_against_measurements": {"summary": "The barriers were compared with published measurements on 249 pairs, whatever face was measured and with a pair's two barriers related by its measured gap, and were 0.45 eV off for electrons and 0.53 for holes (root mean square), with the largest misses on wide gaps. Their differences between two substrates under one metal beat predicting none, though for electrons only narrowly without the gaps of over 5 eV, but those between two metals on one substrate didn't: they were 0.44 eV off against 0.38, though 70% of those measured at 0.2 eV or more had the right sign. The works were compared with those of 62 pairs, mostly from liquid drops on ceramics or glass and then raised by 28% (the median by which the solid metals' calculated surface energies exceed their liquids' measured surface tensions), and were 0.76 J/m² too high on average, most of all on nitrides, SiC and diamond, and their differences were worse than predicting none (1.04 against 0.54 J/m²). The dipole is unchecked. Where two metals' barriers were calculated to differ by 0.65 eV or more, the measured difference was typically a third of that, so a ranking of metals is the calculation's, and may not hold in real contacts. The 25 electron barriers that were calculated at 0.6 eV or less, with 1.5 eV or more for holes, were 0.5 eV too low on average. About a fifth of the library was added after this comparison: most of its magnets, ordered alloys and semimetals, every crystal of over 24 atoms, and those with Pr, Nd or a noble gas. Eleven electron barriers with those metals, seven of them Cr's, were then 0.77 eV off, or 0.43 without Cr on BN, which was 2.2 eV too low. Three more were stopped unfinished.", "properties": {"electron barrier": {"bar": "missed, with an error in a change of substrate of 0.63 eV, against a bar of 0.40 and 1.31 for predicting no change", "least_change_taken_as_resolved": "0.65 eV"}, "hole barrier": {"bar": "missed, with an error in a change of substrate of 0.80 eV, against a bar of 0.40 and 1.71 for predicting no change", "least_change_taken_as_resolved": "0.8 eV"}}, "failed": {"a barrier's change between two metals on one substrate": "an error of 0.44 eV, against a bar of 0.40 and 0.38 for predicting no change", "work of separation": "an error in a change of 1.04 J/m², against a bar of 0.45 and 0.54 for predicting no change"}}, "warnings": ["Nothing tests how far the two crystals would react in time, or whether this interface could be grown. Other faces, endings or oxygen contents can give very different values."], "caution": "Some of these results are doubtful; see the notes after them.", "substrate": {"formula": "Ag2ZnSnS4", "space_group": "I-42m", "lattice_lengths_A": [5.451, 5.451, 12.152], "face": "(001)", "cells_in_the_ending": 1, "outer_planes_before_relaxing": "Ag, S₂ at 1.6 Å (the cut goes through a plane of Ag₂, and leaves it partly filled, with Ag)", "on_the_relaxed_bare_face": "each element's outermost atom lies at a depth of 0.0 Å for Ag, 0.4 Å for S, 1.8 Å for Zn and 1.9 Å for Sn", "hse06_gap_eV": 1.32, "r2scan_rvv10_gap_without_spin_orbit_coupling_eV": 0.64, "spin_orbit_coupling_included": true, "bare_ionisation_energy_eV": 5.62, "bare_electron_affinity_eV": 4.3}, "film": {"formula": "Nb2AlC", "space_group": "P6_3/mmc", "lattice_lengths_A": [3.097, 3.097, 13.922], "face": "(0001)", "cells_in_the_ending": 1, "outer_planes_before_relaxing": "Nb, C at 1.3 Å, Nb at 2.5 Å", "on_the_relaxed_bare_face": "each element's outermost atom lies at a depth of 0.0 Å for Nb, 1.2 Å for C and 4.6 Å for Al", "note": "The lattice lengths are the unstrained crystal's, and the bare levels the strained film's.", "bare_work_function_eV": 4.78}, "fit": "14 cells of Nb₂AlC(0001) on 4 of Ag₂ZnSnS₄(001), with [1-100] along [100], in 118.8 Å² and 240 atoms; the film is strained by +1.6% and +0.6% in the plane and −0.9% along its normal", "values": {"electron_barrier_eV": 0.04, "hole_barrier_eV": 1.29, "work_of_separation_J_per_m2": 3.49, "shortest_distance_across_A": 2.43, "interface_dipole_eV": 0.45}, "standard_errors": {"electron_barrier_eV": 0.2, "hole_barrier_eV": 0.2, "interface_dipole_eV": 0.2}, "definitions": {"electron_barrier_eV": "The substrate's conduction edge less the Fermi level.", "hole_barrier_eV": "The Fermi level less the substrate's valence edge.", "work_of_separation_J_per_m2": "The energy to part the interface into two relaxed slabs, with the film still strained.", "shortest_distance_across_A": "The shortest distance between an atom of the substrate and one of the film.", "interface_dipole_eV": "How far joining raises the film's levels against the substrate's, from where a common vacuum level puts them.", "standard_errors": "Rough allowances for tied endings, a field in a slab, charge in r²SCAN's bands or a semimetal's gap on the k-mesh. They aren't statistical, and leave out the method's own error."}, "search": ["the learned potential PET-MAD, with D3's dispersion, relaxed 32 placings of 2 pairs of endings, and has a work of separation of 3.77 J/m² for this one", "Ag₂ZnSnS₄ ends, before relaxing and in one cell of its face, in Ag, S₂ at 1.6 Å (the cut goes through a plane of Ag₂, and leaves it partly filled, with Ag)", "Nb₂AlC ends, before relaxing and in one cell of its face, in Nb, C at 1.3 Å, Nb at 2.5 Å"], "other_endings": [], "bonding": "shortest distance across 2.43 Å (Nb–S, the film's atom first); contacts within 1.17 times their covalent radii and 0.7 Å of both atoms' shortest: Nb–S 20.2 per nm² at 2.43–2.52 Å, Nb–Ag 10.1 per nm² at 2.82–3.12 Å, Nb–Sn 4.2 per nm² at 2.91–3.17 Å", "structure": {"cell_A": [[5.451, 0.0, 0.0], [0.0, 21.803, 0.0], [0.0, 0.0, 50.4]], "symbols": "Ag S S Zn Sn S S Ag Ag S S Zn Sn S S Ag Ag S S Zn Sn S S Ag Ag S S Zn Sn S S Ag Ag S S Zn Sn S S Ag Ag S S Zn Sn S S Ag Ag S S Zn Sn S S Ag Ag S S Zn Sn S S Ag Ag S S Zn Sn S S Ag Ag S S Zn Sn S S Ag Ag S S Zn Sn S S Ag Ag S S Zn Sn S S Ag Ag S S Zn Sn S S Ag Ag S S Zn Sn S S Ag Ag S S Zn Sn S S Ag Ag S S Zn Sn S S Ag Al Nb C Nb Al Nb C Nb Al Nb C Nb Al Nb C Nb Al Nb C Nb Al Nb C Nb Al Nb C Nb Al Nb C Nb Al Nb C Nb Al Nb C Nb Al Nb C Nb Al Nb C Nb Al Nb C Nb Al Nb C Nb Al Nb C Nb Al Nb C Nb Al Nb C Nb Al Nb C Nb Al Nb C Nb Al Nb C Nb Al Nb C Nb Al Nb C Nb Al Nb C Nb Al Nb C Nb Al Nb C Nb Al Nb C Nb Al Nb C Nb Al Nb C Nb", "substrate_atoms": 128, "positions_from_the_learned_potential_A": [[2.72, 0.0, 7.65], [1.13, 1.62, 8.06], [4.31, 3.84, 8.06], [2.72, 2.73, 9.45], [5.45, 0.0, 9.51], [4.03, 1.4, 10.9], [1.42, 4.07, 10.9], [0.0, 2.73, 12.54], [2.73, 0.0, 12.54], [4.12, 4.12, 14.18], [1.33, 1.33, 14.18], [0.0, 0.0, 15.58], [2.73, 2.73, 15.58], [1.33, 4.12, 16.98], [4.12, 1.33, 16.98], [2.73, 0.0, 18.62], [0.0, 2.73, 18.62], [1.4, 1.4, 20.26], [4.05, 4.05, 20.26], [2.73, 2.73, 21.65], [0.0, 0.0, 21.65], [4.05, 1.4, 23.05], [1.4, 4.05, 23.05], [0.0, 2.73, 24.69], [2.73, 0.0, 24.69], [3.95, 3.89, 26.51], [1.43, 1.36, 26.47], [5.26, 21.76, 27.04], [2.08, 2.29, 28.72], [1.94, 5.0, 29.48], [4.68, 0.38, 29.47], [4.73, 3.36, 28.86], [2.72, 5.46, 7.65], [1.13, 7.08, 8.06], [4.31, 9.29, 8.06], [2.72, 8.18, 9.45], [5.45, 5.45, 9.51], [4.03, 6.85, 10.9], [1.42, 9.52, 10.9], [0.0, 8.18, 12.54], [2.73, 5.45, 12.54], [4.12, 9.57, 14.18], [1.33, 6.78, 14.18], [0.0, 5.45, 15.58], [2.73, 8.18, 15.58], [1.33, 9.57, 16.98], [4.12, 6.78, 16.98], [2.73, 5.45, 18.62], [0.0, 8.18, 18.62], [1.4, 6.85, 20.26], [4.05, 9.5, 20.26], [2.73, 8.18, 21.65], [0.0, 5.45, 21.65], [4.05, 6.85, 23.05], [1.4, 9.5, 23.05], [0.0, 8.18, 24.69], [2.73, 5.45, 24.69], [3.81, 9.28, 26.38], [1.3, 6.68, 26.31], [4.96, 5.72, 27.2], [1.38, 9.03, 27.18], [1.98, 8.19, 29.61], [4.67, 6.6, 29.47], [4.57, 9.85, 28.95], [2.72, 10.91, 7.65], [1.13, 12.53, 8.06], [4.31, 14.74, 8.06], [2.72, 13.63, 9.45], [5.45, 10.91, 9.51], [4.03, 12.3, 10.9], [1.42, 14.97, 10.9], [0.0, 13.63, 12.54], [2.73, 10.9, 12.54], [4.12, 15.02, 14.18], [1.33, 12.23, 14.18], [0.0, 10.9, 15.58], [2.73, 13.63, 15.58], [1.33, 15.02, 16.98], [4.12, 12.23, 16.98], [2.73, 10.9, 18.62], [0.0, 13.63, 18.62], [1.4, 12.3, 20.26], [4.05, 14.96, 20.26], [2.73, 13.63, 21.65], [0.0, 10.9, 21.65], [4.05, 12.3, 23.05], [1.4, 14.96, 23.05], [0.0, 13.63, 24.69], [2.73, 10.9, 24.69], [3.75, 14.69, 26.23], [1.2, 12.02, 26.28], [4.43, 11.49, 26.84], [1.42, 14.37, 27.06], [2.01, 14.4, 29.61], [1.97, 11.29, 29.58], [4.59, 12.76, 29.03], [2.72, 16.36, 7.65], [1.13, 17.98, 8.06], [4.31, 20.19, 8.06], [2.72, 19.08, 9.45], [5.45, 16.36, 9.51], [4.03, 17.75, 10.9], [1.42, 20.42, 10.9], [0.0, 19.08, 12.54], [2.73, 16.35, 12.54], [4.12, 20.47, 14.18], [1.33, 17.68, 14.18], [0.0, 16.35, 15.58], [2.73, 19.08, 15.58], [1.33, 20.47, 16.98], [4.12, 17.68, 16.98], [2.73, 16.35, 18.62], [0.0, 19.08, 18.62], [1.4, 17.75, 20.26], [4.05, 20.41, 20.26], [2.73, 19.08, 21.65], [0.0, 16.35, 21.65], [4.05, 17.75, 23.05], [1.4, 20.41, 23.05], [0.0, 19.08, 24.69], [2.73, 16.35, 24.69], [3.95, 20.14, 26.43], [1.19, 17.68, 26.57], [4.93, 16.34, 27.22], [2.1, 17.97, 28.87], [1.92, 20.66, 29.44], [4.74, 15.97, 29.53], [4.63, 19.08, 28.74], [4.68, 12.86, 42.75], [3.76, 14.41, 40.55], [2.85, 12.85, 39.33], [4.66, 12.86, 38.09], [3.75, 14.41, 35.88], [4.68, 12.88, 33.66], [2.86, 12.86, 32.46], [3.8, 14.47, 31.25], [4.68, 15.97, 42.75], [3.76, 17.52, 40.55], [2.85, 15.97, 39.33], [4.66, 15.97, 38.09], [3.75, 17.53, 35.88], [4.68, 16.0, 33.66], [2.88, 16.0, 32.45], [3.8, 17.54, 31.18], [1.96, 14.41, 42.75], [1.03, 15.97, 40.55], [0.12, 14.41, 39.33], [1.94, 14.41, 38.09], [1.03, 15.97, 35.88], [1.96, 14.43, 33.66], [0.16, 14.45, 32.47], [1.05, 15.99, 31.22], [4.68, 19.09, 42.75], [3.76, 20.64, 40.55], [2.85, 19.08, 39.33], [4.66, 19.08, 38.09], [3.75, 20.64, 35.88], [4.64, 19.11, 33.64], [2.83, 19.1, 32.43], [3.7, 20.67, 31.17], [1.96, 17.53, 42.75], [1.03, 19.08, 40.55], [0.12, 17.53, 39.33], [1.94, 17.53, 38.09], [1.03, 19.09, 35.88], [1.94, 17.54, 33.64], [0.11, 17.55, 32.44], [1.02, 19.13, 31.24], [4.68, 0.4, 42.75], [3.76, 1.95, 40.55], [2.85, 0.4, 39.33], [4.66, 0.4, 38.09], [3.75, 1.96, 35.88], [4.65, 0.39, 33.65], [2.84, 0.39, 32.42], [3.77, 1.92, 31.18], [1.96, 20.64, 42.75], [1.03, 0.39, 40.55], [0.12, 20.64, 39.33], [1.94, 20.64, 38.09], [1.03, 0.4, 35.88], [1.93, 20.66, 33.66], [0.11, 20.66, 32.43], [0.99, 0.37, 31.19], [4.68, 3.51, 42.75], [3.76, 5.07, 40.55], [2.85, 3.51, 39.33], [4.66, 3.51, 38.09], [3.75, 5.07, 35.88], [4.64, 3.49, 33.64], [2.83, 3.49, 32.43], [3.73, 5.06, 31.19], [1.96, 1.96, 42.75], [1.03, 3.51, 40.55], [0.12, 1.95, 39.33], [1.94, 1.95, 38.09], [1.03, 3.51, 35.88], [1.92, 1.94, 33.63], [0.09, 1.94, 32.43], [1.04, 3.51, 31.23], [4.68, 6.63, 42.75], [3.76, 8.18, 40.55], [2.85, 6.63, 39.33], [4.66, 6.63, 38.09], [3.75, 8.19, 35.88], [4.69, 6.59, 33.65], [2.87, 6.6, 32.44], [3.78, 8.14, 31.23], [1.96, 5.07, 42.75], [1.03, 6.62, 40.55], [0.12, 5.07, 39.33], [1.94, 5.07, 38.09], [1.03, 6.63, 35.88], [1.94, 5.06, 33.65], [0.12, 5.02, 32.43], [1.01, 6.59, 31.18], [4.68, 9.74, 42.75], [3.76, 11.3, 40.55], [2.85, 9.74, 39.33], [4.66, 9.74, 38.09], [3.75, 11.3, 35.88], [4.67, 9.72, 33.66], [2.85, 9.73, 32.46], [3.75, 11.29, 31.3], [1.96, 8.18, 42.75], [1.03, 9.74, 40.55], [0.12, 8.18, 39.33], [1.94, 8.18, 38.09], [1.03, 9.74, 35.88], [1.95, 8.16, 33.65], [0.14, 8.15, 32.47], [1.05, 9.74, 31.26], [1.96, 11.3, 42.75], [1.03, 12.85, 40.55], [0.12, 11.3, 39.33], [1.94, 11.3, 38.09], [1.03, 12.86, 35.88], [1.93, 11.3, 33.68], [0.13, 11.3, 32.49], [1.07, 12.85, 31.26]], "relaxed_positions_A": [[2.72, 0.0, 7.65], [1.13, 1.62, 8.06], [4.31, 3.84, 8.06], [2.72, 2.73, 9.45], [5.45, 0.0, 9.51], [4.03, 1.4, 10.9], [1.42, 4.07, 10.9], [0.0, 2.73, 12.54], [2.73, 0.0, 12.54], [4.12, 4.12, 14.18], [1.33, 1.33, 14.18], [0.0, 0.0, 15.58], [2.73, 2.73, 15.58], [1.33, 4.12, 16.98], [4.12, 1.33, 16.98], [2.73, 0.0, 18.62], [0.0, 2.73, 18.62], [1.4, 1.4, 20.26], [4.05, 4.05, 20.26], [2.73, 2.73, 21.65], [0.0, 0.0, 21.65], [4.05, 1.4, 23.05], [1.4, 4.05, 23.05], [0.0, 2.73, 24.69], [2.73, 0.0, 24.69], [4.0, 3.96, 26.46], [1.44, 1.37, 26.47], [5.28, 21.77, 26.99], [2.07, 2.2, 28.79], [2.05, 5.04, 29.53], [4.78, 0.37, 29.48], [4.73, 3.37, 28.84], [2.72, 5.46, 7.65], [1.13, 7.08, 8.06], [4.31, 9.29, 8.06], [2.72, 8.18, 9.45], [5.45, 5.45, 9.51], [4.03, 6.85, 10.9], [1.42, 9.52, 10.9], [0.0, 8.18, 12.54], [2.73, 5.45, 12.54], [4.12, 9.57, 14.18], [1.33, 6.78, 14.18], [0.0, 5.45, 15.58], [2.73, 8.18, 15.58], [1.33, 9.57, 16.98], [4.12, 6.78, 16.98], [2.73, 5.45, 18.62], [0.0, 8.18, 18.62], [1.4, 6.85, 20.26], [4.05, 9.5, 20.26], [2.73, 8.18, 21.65], [0.0, 5.45, 21.65], [4.05, 6.85, 23.05], [1.4, 9.5, 23.05], [0.0, 8.18, 24.69], [2.73, 5.45, 24.69], [3.87, 9.29, 26.38], [1.37, 6.77, 26.31], [5.08, 5.73, 27.19], [1.44, 9.14, 27.18], [2.06, 8.23, 29.62], [4.77, 6.63, 29.49], [4.64, 9.95, 28.97], [2.72, 10.91, 7.65], [1.13, 12.53, 8.06], [4.31, 14.74, 8.06], [2.72, 13.63, 9.45], [5.45, 10.91, 9.51], [4.03, 12.3, 10.9], [1.42, 14.97, 10.9], [0.0, 13.63, 12.54], [2.73, 10.9, 12.54], [4.12, 15.02, 14.18], [1.33, 12.23, 14.18], [0.0, 10.9, 15.58], [2.73, 13.63, 15.58], [1.33, 15.02, 16.98], [4.12, 12.23, 16.98], [2.73, 10.9, 18.62], [0.0, 13.63, 18.62], [1.4, 12.3, 20.26], [4.05, 14.96, 20.26], [2.73, 13.63, 21.65], [0.0, 10.9, 21.65], [4.05, 12.3, 23.05], [1.4, 14.96, 23.05], [0.0, 13.63, 24.69], [2.73, 10.9, 24.69], [3.65, 14.68, 26.35], [1.2, 12.07, 26.22], [4.49, 11.5, 26.77], [1.19, 14.55, 27.1], [2.12, 14.42, 29.65], [2.05, 11.34, 29.61], [4.6, 12.9, 28.93], [2.72, 16.36, 7.65], [1.13, 17.98, 8.06], [4.31, 20.19, 8.06], [2.72, 19.08, 9.45], [5.45, 16.36, 9.51], [4.03, 17.75, 10.9], [1.42, 20.42, 10.9], [0.0, 19.08, 12.54], [2.73, 16.35, 12.54], [4.12, 20.47, 14.18], [1.33, 17.68, 14.18], [0.0, 16.35, 15.58], [2.73, 19.08, 15.58], [1.33, 20.47, 16.98], [4.12, 17.68, 16.98], [2.73, 16.35, 18.62], [0.0, 19.08, 18.62], [1.4, 17.75, 20.26], [4.05, 20.41, 20.26], [2.73, 19.08, 21.65], [0.0, 16.35, 21.65], [4.05, 17.75, 23.05], [1.4, 20.41, 23.05], [0.0, 19.08, 24.69], [2.73, 16.35, 24.69], [3.94, 20.18, 26.41], [0.77, 17.36, 26.46], [4.11, 16.82, 27.22], [2.1, 17.78, 28.78], [2.07, 20.7, 29.46], [4.82, 15.95, 29.59], [4.71, 19.12, 28.79], [4.78, 12.87, 42.8], [3.85, 14.42, 40.6], [2.94, 12.87, 39.38], [4.76, 12.87, 38.15], [3.85, 14.43, 35.93], [4.77, 12.88, 33.69], [2.95, 12.87, 32.52], [3.87, 14.47, 31.34], [4.78, 15.99, 42.8], [3.85, 17.54, 40.6], [2.94, 15.98, 39.38], [4.76, 15.98, 38.15], [3.85, 17.54, 35.93], [4.79, 16.01, 33.73], [2.99, 16.02, 32.51], [3.92, 17.55, 31.28], [2.05, 14.43, 42.8], [1.13, 15.98, 40.6], [0.22, 14.43, 39.38], [2.03, 14.43, 38.15], [1.12, 15.99, 35.93], [2.06, 14.46, 33.72], [0.26, 14.48, 32.54], [1.15, 16.0, 31.26], [4.78, 19.1, 42.8], [3.85, 20.65, 40.6], [2.94, 19.1, 39.38], [4.76, 19.1, 38.15], [3.85, 20.66, 35.93], [4.76, 19.13, 33.67], [2.93, 19.12, 32.47], [3.82, 20.67, 31.2], [2.05, 17.54, 42.8], [1.13, 19.1, 40.6], [0.22, 17.54, 39.38], [2.03, 17.54, 38.15], [1.12, 19.1, 35.93], [2.04, 17.56, 33.67], [0.22, 17.57, 32.49], [1.16, 19.13, 31.19], [4.78, 0.41, 42.8], [3.85, 1.97, 40.6], [2.94, 0.41, 39.38], [4.76, 0.41, 38.15], [3.85, 1.97, 35.93], [4.76, 0.4, 33.69], [2.95, 0.4, 32.45], [3.87, 1.93, 31.21], [2.05, 20.66, 42.8], [1.13, 0.41, 40.6], [0.22, 20.66, 39.38], [2.03, 20.66, 38.15], [1.12, 0.41, 35.93], [2.04, 20.67, 33.69], [0.23, 20.66, 32.44], [1.1, 0.37, 31.2], [4.78, 3.53, 42.8], [3.85, 5.08, 40.6], [2.94, 3.53, 39.38], [4.76, 3.53, 38.15], [3.85, 5.08, 35.93], [4.73, 3.51, 33.66], [2.92, 3.5, 32.45], [3.82, 5.08, 31.23], [2.05, 1.97, 42.8], [1.13, 3.52, 40.6], [0.22, 1.97, 39.38], [2.03, 1.97, 38.15], [1.12, 3.53, 35.93], [2.02, 1.94, 33.65], [0.19, 1.95, 32.46], [1.12, 3.51, 31.24], [4.78, 6.64, 42.8], [3.85, 8.2, 40.6], [2.94, 6.64, 39.38], [4.76, 6.64, 38.15], [3.85, 8.2, 35.93], [4.77, 6.62, 33.68], [2.97, 6.62, 32.46], [3.86, 8.17, 31.27], [2.05, 5.08, 42.8], [1.13, 6.64, 40.6], [0.22, 5.08, 39.38], [2.03, 5.08, 38.15], [1.12, 6.64, 35.93], [2.04, 5.08, 33.66], [0.22, 5.04, 32.47], [1.12, 6.61, 31.2], [4.78, 9.76, 42.8], [3.85, 11.31, 40.6], [2.94, 9.75, 39.38], [4.76, 9.75, 38.15], [3.85, 11.31, 35.93], [4.75, 9.75, 33.68], [2.95, 9.76, 32.49], [3.85, 11.32, 31.31], [2.05, 8.2, 42.8], [1.13, 9.75, 40.6], [0.22, 8.2, 39.38], [2.03, 8.2, 38.15], [1.12, 9.76, 35.93], [2.04, 8.18, 33.66], [0.22, 8.19, 32.5], [1.14, 9.78, 31.28], [2.05, 11.31, 42.8], [1.13, 12.87, 40.6], [0.22, 11.31, 39.38], [2.03, 11.31, 38.15], [1.12, 12.87, 35.93], [2.03, 11.32, 33.72], [0.22, 11.33, 32.53], [1.17, 12.89, 31.3]], "largest_force_eV_per_A": 0.175}, "notes_on_the_results": {"known_limit": "Against measurements of liquid metals on crystals with a gap, this method's works of separation did worse than predicting no change. They are those of ideal, clean faces, and can be many times the measured ones, above all on diamond, SiC and nitrides. Our DFT code often warns that a k-mesh, which is shifted off Γ, lacks the crystal's symmetry. For 107 bulk crystals with that warning, the HSE06 gaps were within 0.1 eV of VASP's. Its effect on the slabs is untested. ", "warnings": ["Ag₂ZnSnS₄'s bare levels, and so the dipole, are those of its partly filled plane, and may be far from a real surface's. So may the line-up, where the crystals hardly bond.", "The Fermi level has reached r²SCAN's own conduction band, whose carriers hold it back, so the barriers are less sure. The edges are read just behind the relaxed atoms.", "The joined cell has rearranged, moving an atom of Ag in Ag₂ZnSnS₄ by 2.6 Å, and another search could end elsewhere.", "The crystals have begun to react or mix, and the values include that. These atoms have lost at least half of their shortest bonds to their own crystal, and are bonded to the other: 2 Sn of Ag₂ZnSnS₄ (from S to Nb), 3 S of Ag₂ZnSnS₄ (from Zn to Nb), 1 S of Ag₂ZnSnS₄ (from Sn to Nb) and 3 S of Ag₂ZnSnS₄ (from Ag to Nb)."]}, "run_times": ["structure search with the learned potential PET-MAD and D3 (240 atoms): 834 s on 16 vCPUs (AMD EPYC).", "r²SCAN+rVV10 potentials and edges of a bulk crystal in our DFT code (8 atoms): 5 s on 16 vCPUs (AMD EPYC).", "HSE06 band edges of a bulk crystal in our DFT code (8 atoms): 12 s on 16 vCPUs (AMD EPYC).", "r²SCAN+rVV10 relaxation of a slab in our DFT code (240 atoms): 1,769 s on 60 vCPUs (Intel Xeon).", "r²SCAN+rVV10 single point of a slab in our DFT code (240 atoms): 814 s on 60 vCPUs (Intel Xeon).", "r²SCAN+rVV10 relaxation of a slab in our DFT code, 2 runs (112 to 128 atoms): 102 to 131 s each on 16 vCPUs (Intel Xeon).", "r²SCAN+rVV10 single point of a slab in our DFT code, 2 runs (112 to 128 atoms): 35 to 209 s each on 16 vCPUs (Intel Xeon)."]}